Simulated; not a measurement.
{"series": "Pairs of an interstitial N with a defect between the sites in wurtzite GaN, at the charge +1", "what_changes": "the partner", "about": "These values are gathered from the members' own records, and the series may have further members that aren't given here. A pair of members is compared in the methods that have both. The methods disagree on it if two put it in opposite orders, each by more than any stated margin, and it's otherwise too close to tell if one is within that margin. Signs are counted likewise. A percentage is null where the mean size is within the margin. Agreement between methods doesn't show that they're right.", "quantities": [{"quantity": "the relaxation volume with the Fermi level tied to the conduction band's edge, in Å³", "methods_and_checks": ["Plane-wave PAW DFT, from supercells' stresses, with each method on its own lattice. Against measurements, and as a share of their mean size, HSE06 missed the volumes of 12 dopants in Si, Ge, GaAs and diamond by 20% on average, the pressure shifts of 16 levels in Si, Ge, GaAs and InP by 19%, and the traceless dipoles of 6 defects in Si and diamond by 26%, with every clear sign right. Most of those levels' shifts are largely the band's own. No other host was checked, and so no oxide or nitride."], "members": [{"member": "an interstitial H", "HSE06": 20.3, "DD-r²SCAN": 20.0, "r²SCAN": 20.2}, {"member": "an interstitial N", "HSE06": 25.7, "DD-r²SCAN": 25.2, "r²SCAN": 25.7}], "agreement": {"margin": 0.7, "all methods": {"on_each_member's_sign": {"agree": 2, "disagree": 0}, "on_each_pair's_order": {"agree": 1, "disagree": 0}}, "DD-r²SCAN against HSE06": {"on_each_member's_sign": {"agree": 2, "disagree": 0}, "on_each_pair's_order": {"agree": 1, "disagree": 0}, "mean_difference": -0.4, "mean_absolute_difference_as_percent_of_the_mean_size": 1.7, "mean_absolute_difference_in_changes_between_members_as_percent_of_their_mean_size": 3.7}, "r²SCAN against HSE06": {"on_each_member's_sign": {"agree": 2, "disagree": 0}, "on_each_pair's_order": {"agree": 1, "disagree": 0}, "mean_difference": -0.05, "mean_absolute_difference_as_percent_of_the_mean_size": 0.2, "mean_absolute_difference_in_changes_between_members_as_percent_of_their_mean_size": 1.9}}}]}